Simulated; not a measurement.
{"property": "wetting of a surface by a metal: the energies of its first pseudomorphic layers", "metal": "Zr", "substrate": "bare MgO(100)", "series": ["Whole layers on bare MgO(100), by the metal", "Whole layers of Zr, by the substrate"], "slab": "The slab was cut from the bulk crystal, with 3 planes, of which the lowest is held. Its back is bare and relaxed. Its cell has 6 atoms.", "method": "Plane-wave PAW DFT, with a dipole correction, a 16×16 k-mesh shifted off Γ and 0.15 eV of Gaussian smearing, from which the energies are extrapolated to none. r²SCAN+rVV10 (cutoff 570 eV) chose the structures. PBEsol (510 eV) and rev-vdW-DF2 (510 eV) relaxed those again wherever they give a value, with no wider search. All are on r²SCAN+rVV10's lattice. In the DFT code each final energy had a search for lower electronic states with collinear spins, which doesn't try every magnetic order. There is no spin–orbit, zero-point or thermal term, and no vibrations were calculated. The free atom is in each method's lowest state, which needn't be the real atom's.", "search": "Each layer has one atom in the face's smallest cell. It was relaxed from several symmetric places on each of the lowest stacks so far. Each method then relaxed the best again from a shifted start with no symmetry, while the other places may be saddles. The face's smallest cell allows nothing with a longer period, such as a slightly denser or looser layer, a dislocation, a ripple, or an alloy or antiferromagnetic order within a layer, any of which could lie lower. The clean face is unreconstructed too, which favours wetting where the real one reconstructs.", "definitions": "A layer's energy is the best stack's with it less the best without it, for each atom, over the unstrained bulk metal. If the first is negative, a whole layer is lower than large islands on this bare surface, so the metal wets it in equilibrium. If it's positive, this pseudomorphic layer alone doesn't wet.", "known_errors": "This method missed our own mark against measurements. In r²SCAN+rVV10 the first layer's sign gave the observed growth in 29 of 35 pairs, and wrongly said 'wets' in 1 and 'does not wet' in 5, while guessing that metals alone are wetted gets 29. Most of the latter misses are cobalt's. Real growth needn't be in equilibrium, and no nitride or carbide was among those pairs. On twelve of their own faces, metals' layers, which should be zero, were within 0.04 eV of it (about 1% of their cohesive energies). The smallest cell can hold a layer that isn't stable. ", "layers'_energies_over_the_bulk_metal_eV": {"layer 1": {"r²SCAN+rVV10": 1.19, "PBEsol": 1.18, "rev-vdW-DF2": 1.19}, "layer 2": {"r²SCAN+rVV10": -0.18, "PBEsol": -0.25, "rev-vdW-DF2": -0.23}, "layer 3": {"r²SCAN+rVV10": 0.16, "PBEsol": 0.1, "rev-vdW-DF2": 0.11}}, "agreement_on_the_sign": {"layer 1": "all 3 methods agree", "layer 2": "all 3 methods agree", "layer 3": "all 3 methods agree"}, "first_layer's_change_of_the_surface_energy_J_per_m2": {"r²SCAN+rVV10": 2.17, "PBEsol": 2.14, "rev-vdW-DF2": 2.17}, "first_layer's_binding_against_free_atoms_eV": {"r²SCAN+rVV10": 4.76, "PBEsol": 5.61, "rev-vdW-DF2": 5.16}, "free_atom's_unpaired_electrons": {"r²SCAN+rVV10": 4.0, "PBEsol": 4.0, "rev-vdW-DF2": 2.0}, "bulk_metal_cohesive_energy_eV": {"r²SCAN+rVV10": 5.96, "PBEsol": 6.79, "rev-vdW-DF2": 6.35}, "in_r²SCAN+rVV10": {"surface_cell_ang": [[2.966, 0.0], [0.0, 2.966]], "bulk_metal": "hcp, with a = 3.234 Å and c = 5.139 Å", "principal_strains_of_the_layers_percent": {"against fcc (100) at the same volume per atom": [-7.4, -7.4]}, "clean_slab": {"highest_filled_and_lowest_empty_level_on_the_mesh_from_the_vacuum_eV": [-5.48, -1.31]}, "with 1 layer": {"neighbours_beneath_from_the_first_layer_up": ["1 O at 2.33 Å, and straight above O at a depth of 2.33 Å"], "top_layer's_other_places_over_this_one_eV": {"2 O at 3.11 Å and 2 Mg at 3.13 Å": 0.97, "1 Mg at 4.14 Å and 4 O at 4.62 Å, and straight above Mg at a depth of 4.14 Å": 1.21}, "Hirshfeld_moments_from_the_first_layer_up_muB": [0.73], "top_layer's_d_band_centre_within_-10_to_8_eV_of_the_Fermi_level_eV": 1.26, "work_function_eV": 4.09, "atoms_ang": ["O 0.000 0.000 2.000", "Mg 1.483 1.483 2.040", "Mg 0.000 0.000 4.115", "O 1.483 1.483 4.126", "Mg 1.483 1.483 6.231", "O 0.000 0.000 6.214", "Zr 0.000 0.000 8.542"]}, "with 2 layers": {"neighbours_beneath_from_the_first_layer_up": ["1 O at 2.46 Å, and straight above O at a depth of 2.46 Å", "4 Zr at 3.12 Å, and straight above Mg at a depth of 4.76 Å"], "Hirshfeld_moments_from_the_first_layer_up_muB": [0.1, -0.45], "top_layer's_d_band_centre_within_-10_to_8_eV_of_the_Fermi_level_eV": 1.58, "work_function_eV": 4.13, "atoms_ang": ["O 0.000 0.000 2.000", "Mg 1.483 1.483 2.040", "Mg 0.000 0.000 4.116", "O 1.483 1.483 4.124", "Mg 1.483 1.483 6.226", "O 0.000 0.000 6.217", "Zr 0.000 0.000 8.679", "Zr 1.483 1.483 10.983"]}, "with 3 layers": {"neighbours_beneath_from_the_first_layer_up": ["1 O at 2.39 Å, and straight above O at a depth of 2.39 Å", "4 Zr at 3.38 Å, and straight above Mg at a depth of 5.03 Å", "4 Zr at 3.10 Å, and straight above Zr at a depth of 4.94 Å"], "Hirshfeld_moments_from_the_first_layer_up_muB": [0.02, 0.08, -0.36], "top_layer's_d_band_centre_within_-10_to_8_eV_of_the_Fermi_level_eV": 1.61, "work_function_eV": 4.19, "atoms_ang": ["O 0.000 0.000 2.000", "Mg 1.483 1.483 2.040", "Mg 0.000 0.000 4.116", "O 1.483 1.483 4.124", "Mg 1.483 1.483 6.227", "O 0.000 0.000 6.218", "Zr 0.000 0.000 8.605", "Zr 1.483 1.483 11.260", "Zr 2.966 2.966 13.543"]}}, "run_times": ["r²SCAN+rVV10 relaxation of a clean slab (6 atoms): 30 s on 16 vCPUs (AMD EPYC).", "r²SCAN+rVV10 relaxation of whole layers, with the search for lower states, in the DFT code, 9 runs (7 to 9 atoms): 112 to 301 s each on 8 vCPUs (AMD EPYC, Intel Xeon).", "r²SCAN+rVV10 relaxation of whole layers from a shifted start, with no symmetry, in the DFT code, 7 runs (7 to 9 atoms): 90 to 309 s each on 8 vCPUs (AMD EPYC).", "PBEsol relaxation of a clean slab (6 atoms): 5 s on 16 vCPUs (AMD EPYC).", "PBEsol relaxation of whole layers, with the search for lower states, in the DFT code, 3 runs (7 to 9 atoms): 55 to 74 s each on 8 vCPUs (AMD EPYC).", "PBEsol relaxation of whole layers from a shifted start, with no symmetry, in the DFT code, 3 runs (7 to 9 atoms): 27 to 72 s each on 8 vCPUs (AMD EPYC).", "rev-vdW-DF2 relaxation of a clean slab (6 atoms): 7 s on 16 vCPUs (AMD EPYC).", "rev-vdW-DF2 relaxation of whole layers, with the search for lower states, in the DFT code, 3 runs (7 to 9 atoms): 59 to 98 s each on 8 vCPUs (AMD EPYC).", "rev-vdW-DF2 relaxation of whole layers from a shifted start, with no symmetry, in the DFT code, 3 runs (7 to 9 atoms): 47 to 93 s each on 8 vCPUs (AMD EPYC).", "r²SCAN+rVV10 single point of a clean slab, with the search for lower states, in the DFT code (6 atoms): 23 s on 16 vCPUs (AMD EPYC).", "r²SCAN+rVV10 states of a free atom in the DFT code (1 atoms): 752 s on 8 vCPUs (AMD EPYC).", "r²SCAN+rVV10 relaxation of a bulk metal in the DFT code (2 atoms): 23 s on 8 vCPUs (AMD EPYC).", "PBEsol single point of a clean slab, with the search for lower states, in the DFT code (6 atoms): 16 s on 16 vCPUs (AMD EPYC).", "PBEsol states of a free atom in the DFT code (1 atoms): 55 s on 8 vCPUs (AMD EPYC).", "PBEsol relaxation of a bulk metal in the DFT code (2 atoms): 13 s on 8 vCPUs (AMD EPYC).", "rev-vdW-DF2 single point of a clean slab, with the search for lower states, in the DFT code (6 atoms): 17 s on 16 vCPUs (AMD EPYC).", "rev-vdW-DF2 states of a free atom in the DFT code (1 atoms): 83 s on 8 vCPUs (AMD EPYC).", "rev-vdW-DF2 relaxation of a bulk metal in the DFT code (2 atoms): 14 s on 8 vCPUs (AMD EPYC)."]}